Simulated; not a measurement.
{"formula": "Y5Sn3P", "space_group": "P6_3/mcm", "property": "plasma frequency and Fermi velocity", "method": {"name": "r²SCAN", "program": "The DFT code and BoltzTraP2 26.3.1", "known_error": "In our tests on 28 metals, its plasma frequencies missed the measured ones by 13% in the median and were mostly too high, most of all in the magnets Fe and FeSn, at 1.7 and 2.6 times the measured."}, "notes": ["BoltzTraP2 interpolated the bands from 1700 irreducible k-points. The sums over the Fermi surface are at 300 K, without spin–orbit coupling. The plasma frequency is Drude's, unscreened. All electrons are taken to have one mean free path λ, which isn't calculated. Correlations that make electrons heavier are left out."], "caution": "Some of these results are doubtful; see the notes after them.", "values": {"plasma_frequency_eV": 0.68, "rms_fermi_velocity_1e5_m_per_s": 1.9, "resistivity_times_mean_free_path_1e-16_ohm_m2": 229, "lowest_plasma_frequency_eV": 0.68, "highest_plasma_frequency_eV": 0.69, "resistivity_times_mean_free_path_along_best_axis_1e-16_ohm_m2": 198, "resistivity_times_mean_free_path_along_worst_axis_1e-16_ohm_m2": 249}, "structure": {"cell": {"a": 9.03, "c": 6.833}, "sites": [["Y", "4d", "1/3", "2/3", 0], ["Y", "6g", 0.2385, 0, 0.25], ["Sn", "6g", 0.598, 0, 0.25], ["P", "2b", 0, 0, 0]], "relaxed_in": "r²SCAN", "starting_structure": "a guess, made by putting other elements into another crystal's structure, and relaxing or resizing it with learned potentials"}, "ground_state": {"method": "r²SCAN", "program": "dft", "energy_above_hull_meV_per_atom": 0, "magnetic_order": "none"}, "notes_on_the_results": {"notes": ["The plasma frequency is 0.68 eV in the ab plane and 0.69 along c, with a root mean square of 0.68. On their own k-mesh, these sums have 0.13 states per eV and atom at the Fermi level.", "The resistivity times λ is 249 × 10⁻¹⁶ Ω m² in the ab plane and 198 along c, with a harmonic mean of 229.", "In this method it has few carriers, whose number rests on a slight overlap of the bands, so these figures are only rough.", "The remaining notes are on the crystal's structure and ground state.", "The ground state's bands, in r²SCAN, touch or overlap only slightly, and that functional can close a real gap."]}, "run_times": {"this_property": ["r²SCAN single point with band energies, 12 runs (18 atoms, 150 k-points): from 11 s (bands at 20 k-points) to 71 s (bands at 850 k-points) on 16 vCPUs (AMD EPYC), summing to 8.3 min.", "BoltzTraP2, band interpolation and Boltzmann transport, 6 runs (18 atoms): from 2 s (7 bands, 20 irreducible k-points) to 37 s (8 bands, 1,700 irreducible k-points) on 4 vCPUs (AMD EPYC), summing to 55 s.", "Together these used 2.3 vCPU-hours."]}}